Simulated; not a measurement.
{"property": "how strain changes a point defect's energies", "host": "rutile SnO2", "formula": "SnO2", "defect": "In on a site of Sn paired with N on a site of O", "symbol": "In_Sn–N_O", "method": "Plane-wave PAW DFT, in a supercell of 120 sites with one k-point away from Γ, Gaussian smearing of 0.01 eV and no symmetry, at 0 K and without vibrations, dispersion or spin–orbit coupling. Each charge starts from its own lowest site, structure and spin, which a search of many sites, rebonded shapes and random moves had found in r²SCAN and HSE06, without strain and with an older build. HSE06 relaxed the atoms to 0.005 eV/Å without strain, and to 0.01 at each strain of the series. DD-r²SCAN and r²SCAN each moved the atoms again, without strain. Each method has its own lattice and elastic constants, and its cutoff's middle is 510 eV in HSE06, 570 eV in DD-r²SCAN and 570 eV in r²SCAN. DD-r²SCAN is a dielectric-dependent global hybrid on r²SCAN, whose 24.3% of exact exchange is the inverse of r²SCAN's optical permittivity. G₀W₀ gives only the slope of the host's gap, on r²SCAN's orbitals and lattice and among 4×4×4 k-points, and warned that its gap or screening isn't converged. Each relaxed cell was searched for lower electronic states, with an open shell's net spin held. A strained one starts from the unstrained structure and magnetic order, so another form may come lower under strain. Dipoles come from the stress less the perfect supercell's, averaged over the defect's own symmetry. Charged formation energies have Kumagai and Oba's correction, with r²SCAN's static permittivity and its slope in the strain. Their dipoles take the band edge's own slope, in place of the program's estimated offset.", "known_error": "Against measurements, and as a share of their mean size, HSE06 missed the volumes of 12 dopants in Si, Ge, GaAs and diamond by 20% on average, the pressure shifts of 16 levels in Si, Ge, GaAs and InP by 19%, and the traceless dipoles of 6 defects in Si and diamond by 26%, with every clear sign right. Most of those levels' shifts are largely the band's own. No other host was checked, and so no oxide or nitride.", "definitions": "Strain and stress are positive in tension. The conventional cell's a lies along x and its b in the plane of x and y, and tensors are listed as xx, yy, zz, yz, xz and xy. The elastic dipole is minus the formation energy's slope in the strain, with the atoms' chemical potentials fixed. The relaxation volume is that energy's slope in the pressure, where 1 Å³ is 6.24 meV/GPa. It's the crystal's change of volume at a fixed number of sites. An atom's listed neighbours are only its nearest, and may leave out bonds that are over about a tenth longer. A charged defect's values depend on where its electrons go, and have the Fermi level tied to the valence band's top unless they name the conduction band. Where a strain splits either edge, dipoles and slopes take its mean, while the series takes the highest valence state and the lowest conduction one. Under biaxial strain the crystal is a film on the named plane with a free face, and under uniaxial stress a bar along the named direction with free sides, both by linear elasticity. Slopes are for the printed orientation under each equivalent plane or direction. The series takes at each sign the one that lowers the energy most, as if the defect could turn. Each charge is oriented and turned by itself, so the difference of two charges' printed slopes needn't be a level's. The values hold only for the printed form and its copies under the host's symmetry. Any form on an unlike site or along an unlike bond wasn't strained, though it can lie close in energy and have slopes of the other sign.", "notes": ["At the charge -1: In the search this pair lay above its separated parts at every Fermi level, so it isn't bound, and would last only while they can't move.", "By the search it can also take the charge +4, at which it wasn't strained.", "All the methods share a supercell and k-point that needn't have the host's symmetry. Where an unpaired electron has nearly equal orbitals to choose from, that can pick one or turn the dipole."], "host_crystal": {"space_group": "P4_2/mnm", "a_b_c_Å": {"HSE06": [4.755, 4.755, 3.188], "DD-r²SCAN": [4.721, 4.721, 3.172], "r²SCAN": [4.76, 4.76, 3.201]}, "volume_per_atom_Å3": {"HSE06": 12.01, "DD-r²SCAN": 11.78, "r²SCAN": 12.08}, "bulk_modulus_GPa": {"HSE06": 206, "DD-r²SCAN": 227, "r²SCAN": 203}, "elastic_constants_in_HSE06_GPa": {"C11": 259, "C12": 173, "C13": 155, "C33": 454, "C44": 101, "C66": 206}, "band_gap_eV": {"HSE06": 2.94, "DD-r²SCAN": 4.32, "r²SCAN": 1.78}, "gap_under_pressure_meV_per_GPa": {"HSE06": 55.0, "DD-r²SCAN": 53.7, "r²SCAN": 53.5, "G₀W₀": 69.0}, "dipole_to_add_per_unit_charge_for_the_conduction_band_in_HSE06_eV": [10.5, 10.5, 15.2, 0.0, 0.0, 0.0]}, "states": [{"charge": 3, "net_spin_μB": 1, "structure_in_HSE06": {"point_group_within_0.04_Å": "1", "in_words": "One In lies between the sites, with 3 O at 1.96 to 2.00 Å, 1 O at 2.23 Å and 1 N at 2.29 Å. One N lies between the sites, with 2 O at 1.33 to 1.35 Å. A site of O, which in the perfect crystal has 3 neighbours at a mean 2.06 Å, is empty, with 2 Sn at 2.31 to 2.32 Å from its middle. A site of Sn, which in the perfect crystal has 6 neighbours at a mean 2.06 Å, is empty, with 2 O at 1.94 to 1.97 Å and 3 O at 2.26 to 2.30 Å from its middle. The host's other largest moves are O by 0.44 Å and O by 0.30 Å. The largest moments, in μB, are 0.53 on N, 0.21 on O and 0.10 on O.", "nearest_atoms_Å": ["In -1.41 0.39 -0.33", "N 0.85 0.15 -0.58", "O 1.33 1.40 -0.51", "O 1.01 -0.41 -1.80", "O -1.61 -1.56 -0.33", "O -1.11 1.26 1.44", "O -1.18 1.27 -2.11", "O -3.32 1.55 -0.32", "Sn -0.33 0.32 3.00", "Sn 2.39 -2.37 1.24"]}, "Bader_charges_and_volumes_in_HSE06": "In +1.96 e and 11.9 Å³; N +0.23 e and 10.1 Å³; the perfect host's O -1.32 e and 13.1 Å³; the perfect host's Sn +2.64 e and 9.8 Å³", "elastic_dipole_eV": {"HSE06": [12.8, 15.3, 17.7, -1.9, -3.0, -8.4], "DD-r²SCAN": [12.5, 15.7, 17.6, -2.0, -3.2, -8.8], "r²SCAN": [11.4, 14.6, 16.6, -1.9, -2.8, -8.0]}, "relaxation_volume_Å3": {"HSE06": 11.4, "DD-r²SCAN": 10.4, "r²SCAN": 10.8}, "relaxation_volume_with_the_Fermi_level_at_the_conduction_band_Å3": {"HSE06": 37.9, "DD-r²SCAN": 36.2, "r²SCAN": 36.5}, "slopes_of_the_formation_energy": {"meV_per_%_of_biaxial_strain": {"(0 0 1)": {"HSE06": -160, "DD-r²SCAN": -159, "r²SCAN": -144}}, "meV_per_%_of_strain_under_uniaxial_stress": {"[1 0 0]": {"HSE06": -14, "DD-r²SCAN": -6, "r²SCAN": -4}, "[0 1 0]": {"HSE06": -53, "DD-r²SCAN": -57, "r²SCAN": -54}}}}, {"charge": -1, "net_spin_μB": 1, "structure_in_HSE06": {"point_group_within_0.04_Å": "mm2", "in_words": "One In has 5 O at 2.09 to 2.15 Å and 1 N at 2.14 Å, and lies on a site of Sn, which in the perfect crystal has 6 neighbours at a mean 2.06 Å. One N has 2 Sn at 2.08 Å and 1 In at 2.14 Å, and lies on a site of O, which in the perfect crystal has 3 neighbours at a mean 2.06 Å. The largest moments, in μB, are 0.82 on N.", "nearest_atoms_Å": ["In -0.76 -0.76 0.00", "N 0.76 0.76 0.00", "Sn 1.69 1.69 -1.61", "Sn 1.69 1.69 1.61", "O -2.24 -2.23 0.00", "O -1.68 0.22 1.68", "O 0.22 -1.68 -1.68", "O 0.22 -1.68 1.68", "O -1.68 0.22 -1.68"]}, "Bader_charges_and_volumes_in_HSE06": "In +2.01 e and 11.1 Å³; N -1.11 e and 13.9 Å³", "elastic_dipole_eV": {"HSE06": [9.8, 9.8, 11.4, 0.0, 0.0, 3.0], "DD-r²SCAN": [10.7, 10.7, 12.0, 0.0, 0.0, 3.2], "r²SCAN": [9.7, 9.7, 10.9, 0.0, 0.0, 2.9]}, "relaxation_volume_Å3": {"HSE06": 7.9, "DD-r²SCAN": 7.7, "r²SCAN": 7.8}, "relaxation_volume_with_the_Fermi_level_at_the_conduction_band_Å3": {"HSE06": -1.0, "DD-r²SCAN": -0.9, "r²SCAN": -0.8}, "slopes_of_the_formation_energy": {"meV_per_%_of_biaxial_strain": {"(0 0 1)": {"HSE06": -118, "DD-r²SCAN": -130, "r²SCAN": -117}}, "meV_per_%_of_strain_under_uniaxial_stress": {"[1 0 0], [0 1 0]": {"HSE06": -25, "DD-r²SCAN": -26, "r²SCAN": -24}}}}], "levels": [{"transition": "(+3/-1)", "notes": ["These charges' lowest forms are different centres, on unlike sites, along unlike axes or with their parts exchanged. So this level and its shifts hold only if the defect can move from one to the other."], "above_the_valence_band_eV": {"HSE06": 1.48, "DD-r²SCAN": 1.91, "r²SCAN": 0.49}, "growth_of_its_distance_from_the_valence_band_meV_per_GPa": {"HSE06": -6, "DD-r²SCAN": -4, "r²SCAN": -5}, "growth_of_its_distance_from_the_conduction_band_meV_per_GPa": {"HSE06": 61, "DD-r²SCAN": 58, "r²SCAN": 58}}], "agreement_of_the_methods": "Each of the defect's volumes and slopes has 3 methods. Of the 11 that aren't close to zero, they agree on every sign, and their range is a median 9% of the largest size. They agree on the order of the charges' volumes.", "series_in_HSE06": {"hydrostatic_pressure": {"volume_change_%": [-1.5, 0.0, 1.5], "pressure_GPa": [3.22, 0.0, -2.96], "band_gap_eV": [3.117, 2.944, 2.778], "charge_+3": {"change_in_formation_energy_meV": [210, 0, -227], "the_same_at_the_conduction_band_meV": [728, 0, -725], "mean_distance_from_In_to_its_3_nearest_O_Å": [1.983, 1.988, 1.993], "mean_distance_from_N_to_its_2_nearest_O_Å": [1.34, 1.341, 1.341]}, "charge_-1": {"change_in_formation_energy_meV": [155, 0, -151], "mean_distance_from_In_to_its_5_nearest_O_Å": [2.129, 2.139, 2.149], "mean_distance_from_N_to_its_2_nearest_Sn_Å": [2.068, 2.076, 2.083]}, "(+3/-1)_between_different_centres_above_the_valence_band_eV": [1.463, 1.477, 1.496]}, "biaxial_strain_on_(0 0 1)": {"strain_%": [-2.0, -1.0, 0.0, 1.0, 2.0], "stress_GPa": [-6.99, -3.38, 0.0, 3.14, 6.02], "volume_change_per_unit_strain": 1.32, "band_gap_eV": [3.184, 3.058, 2.944, 2.844, 2.76], "rise_of_the_valence_top_beyond_its_mean_slope_meV": [-8, -2, 0, -2, -9], "charge_+3": {"change_in_formation_energy_meV": [277, 153, 0, -181, -389], "the_same_at_the_conduction_band_meV": [996, 494, 0, -481, -942], "mean_distance_from_In_to_its_3_nearest_O_Å": [1.983, 1.986, 1.988, 1.99, 1.992], "mean_distance_from_N_to_its_2_nearest_O_Å": [1.339, 1.34, 1.341, 1.342, 1.343]}, "charge_-1": {"change_in_formation_energy_meV": [256, 124, 0, -115, -219], "mean_distance_from_In_to_its_5_nearest_O_Å": [2.13, 2.135, 2.139, 2.143, 2.147], "mean_distance_from_N_to_its_2_nearest_Sn_Å": [2.072, 2.074, 2.076, 2.077, 2.078]}, "(+3/-1)_between_different_centres_above_the_valence_band_eV": [1.472, 1.47, 1.477, 1.493, 1.519]}, "uniaxial_stress_along_[1 0 0]_unless_another_is_named": {"strain_%": [-1.0, 0.0, 1.0], "stress_GPa": [-1.34, 0.0, 1.36], "volume_change_per_unit_strain": 0.27, "band_gap_eV": [2.968, 2.944, 2.923], "charge_+3": {"direction": ["[1 0 0]", null, "[0 1 0]"], "change_in_formation_energy_meV": [1, 0, -67], "the_same_at_the_conduction_band_meV": [72, 0, -131], "mean_distance_from_In_to_its_3_nearest_O_Å": [1.99, 1.988, 1.991], "mean_distance_from_N_to_its_2_nearest_O_Å": [1.342, 1.341, 1.342]}, "charge_-1": {"change_in_formation_energy_meV": [26, 0, -24], "mean_distance_from_In_to_its_5_nearest_O_Å": [2.138, 2.139, 2.14], "mean_distance_from_N_to_its_2_nearest_Sn_Å": [2.075, 2.076, 2.076]}, "(+3/-1)_between_different_centres_above_the_valence_band_eV": [1.483, 1.477, 1.488]}}, "run_times": ["HSE06 relaxation and search for lower states of the perfect supercell, in the DFT code (120 atoms): 27 s on one H200.", "HSE06 relaxation and search for lower states, in the DFT code, 2 runs (120 atoms): 25 to 26 s each on one H100.", "HSE06 relaxations and searches for lower states under strain of the perfect supercell, in the DFT code, 3 runs (120 atoms): 38 to 43 s each on one H200.", "HSE06 relaxations and searches for lower states under strain of the perfect supercell, in the DFT code (120 atoms): 67 s on one H100.", "HSE06 relaxations and searches for lower states under strain, in the DFT code, 2 runs (120 atoms): 139 to 165 s each on one H100.", "DD-r²SCAN relaxation and search for lower states of the perfect supercell, in the DFT code (120 atoms): 31 s on one H200.", "DD-r²SCAN relaxation and search for lower states, in the DFT code, 2 runs (120 atoms): 31 to 38 s each on one H100.", "r²SCAN relaxation and search for lower states of the perfect supercell, in the DFT code (120 atoms): 69 s on 8 vCPUs (AMD EPYC).", "r²SCAN relaxation and search for lower states, in the DFT code, 2 runs (120 atoms): 159 to 226 s each on 8 vCPUs (AMD EPYC 9755)."]}